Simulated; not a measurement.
{"material": "P6₃/m Nb₃Te₄(10-10) on Fd-3m Si(100)", "family": "metals on semiconductors and insulators", "design": {"substrate": "Si", "film": "Nb3Te4", "fit": 1}, "method": "One abrupt interface between two stoichiometric slabs in vacuum, at 0 K, with the film strained to the substrate. Indices are on the axes of each space group's standard setting. Each crystal was relaxed beforehand in r²SCAN+rVV10 in VASP. The learned potential PET-MAD ranked its faces and endings, and with D3 chose the arrangement, and but for magnetic metals and some other magnets set the film's thinning and inner displacements and each slab's far face, which DFT holds as they are. r²SCAN+rVV10 in our DFT code (PAW, 480 eV, dipole correction) relaxed up to 6 Å on each side of the interface, and the same atoms of each slab alone, for up to three pairs of endings. The values are those of the pair with the highest work of separation less the cost of its two cuts, which is the potential's less what the bare slabs gain in DFT. Band edges are those of the unstrained bulk crystals in HSE06, plus any spin–orbit shift from r²SCAN in VASP, lined up by the atoms' potentials in each slab's middle, and followed to the interface along any field there.", "check_against_measurements": {"summary": "The barriers were compared with published measurements on 249 pairs, whatever face was measured and with a pair's two barriers related by its measured gap, and were 0.45 eV off for electrons and 0.53 for holes (root mean square), with the largest misses on wide gaps. Their differences between two substrates under one metal beat predicting none, though for electrons only narrowly without the gaps of over 5 eV, but those between two metals on one substrate didn't: they were 0.44 eV off against 0.38, though 70% of those measured at 0.2 eV or more had the right sign. The works were compared with those of 62 pairs, mostly from liquid drops on ceramics or glass and then raised by 28% (the median by which the solid metals' calculated surface energies exceed their liquids' measured surface tensions), and were 0.76 J/m² too high on average, most of all on nitrides, SiC and diamond, and their differences were worse than predicting none (1.04 against 0.54 J/m²). The dipole is unchecked. Where two metals' barriers were calculated to differ by 0.65 eV or more, the measured difference was typically a third of that, so a ranking of metals is the calculation's, and may not hold in real contacts. The 25 electron barriers that were calculated at 0.6 eV or less, with 1.5 eV or more for holes, were 0.5 eV too low on average. About a fifth of the library was added after this comparison: most of its magnets, ordered alloys and semimetals, every crystal of over 24 atoms, and those with Pr, Nd or a noble gas. Eleven electron barriers with those metals, seven of them Cr's, were then 0.77 eV off, or 0.43 without Cr on BN, which was 2.2 eV too low. Three more were stopped unfinished.", "properties": {"electron barrier": {"bar": "missed, with an error in a change of substrate of 0.63 eV, against a bar of 0.40 and 1.31 for predicting no change", "least_change_taken_as_resolved": "0.65 eV"}, "hole barrier": {"bar": "missed, with an error in a change of substrate of 0.80 eV, against a bar of 0.40 and 1.71 for predicting no change", "least_change_taken_as_resolved": "0.8 eV"}}, "failed": {"a barrier's change between two metals on one substrate": "an error of 0.44 eV, against a bar of 0.40 and 0.38 for predicting no change", "work of separation": "an error in a change of 1.04 J/m², against a bar of 0.45 and 0.54 for predicting no change"}}, "known_limit": "Against measurements of liquid metals on crystals with a gap, this method's works of separation did worse than predicting no change. They are those of ideal, clean faces, and can be many times the measured ones, above all on diamond, SiC and nitrides. Our DFT code often warns that a k-mesh, which is shifted off Γ, lacks the crystal's symmetry. For 107 bulk crystals with that warning, the HSE06 gaps were within 0.1 eV of VASP's. Its effect on the slabs is untested.", "warnings": ["Nothing tests how far the two crystals would react in time, or whether this interface could be grown. Other faces, endings or oxygen contents can give very different values."], "caution": "Some of these results are doubtful; see the notes after them.", "substrate": {"formula": "Si", "space_group": "Fd-3m", "lattice_lengths_A": [5.431, 5.431, 5.431], "face": "(100)", "cells_in_the_ending": 1, "outer_planes_before_relaxing": "Si, Si at 1.4 Å, Si at 2.7 Å", "hse06_gap_eV": 1.12, "r2scan_rvv10_gap_without_spin_orbit_coupling_eV": 0.72, "spin_orbit_coupling_included": false, "bare_ionisation_energy_eV": 5.36, "bare_electron_affinity_eV": 4.25}, "film": {"formula": "Nb3Te4", "space_group": "P6_3/m", "lattice_lengths_A": [10.752, 10.752, 3.648], "face": "(10-10)", "cells_in_the_ending": 1, "outer_planes_before_relaxing": "Nb, Te at 0.3 Å, Te at 1.5 Å, Nb at 1.9 Å", "on_the_relaxed_bare_face": "each element's outermost atom lies at a depth of 0.0 Å for Nb and 0.0 Å for Te", "note": "The lattice lengths are the unstrained crystal's, and the bare levels the strained film's.", "bare_work_function_eV": 3.67}, "fit": "3 cells of Nb₃Te₄(10-10) on 8 of Si(100), with [0001] along [001], in 118.0 Å² and 236 atoms; the film is strained by +1.0% and −0.8% in the plane and −0.1% along its normal", "values": {"electron_barrier_eV": 0.84, "hole_barrier_eV": 0.28, "work_of_separation_J_per_m2": 1.19, "shortest_distance_across_A": 2.51, "interface_dipole_eV": -1.42}, "standard_errors": {"electron_barrier_eV": 0.2, "hole_barrier_eV": 0.2, "interface_dipole_eV": 0.2}, "definitions": {"electron_barrier_eV": "The substrate's conduction edge less the Fermi level.", "hole_barrier_eV": "The Fermi level less the substrate's valence edge.", "work_of_separation_J_per_m2": "The energy to part the interface into two relaxed slabs, with the film still strained.", "shortest_distance_across_A": "The shortest distance between an atom of the substrate and one of the film.", "interface_dipole_eV": "How far joining raises the film's levels against the substrate's, from where a common vacuum level puts them.", "standard_errors": "Rough allowances for tied endings, a field in a slab, charge in r²SCAN's bands or a semimetal's gap on the k-mesh. They aren't statistical, and leave out the method's own error."}, "search": ["the learned potential PET-MAD, with D3's dispersion, relaxed 32 placings of 2 pairs of endings, and has a work of separation of 1.34 J/m² for this one", "Si ends, before relaxing and in one cell of its face, in Si, Si at 1.4 Å, Si at 2.7 Å", "Nb₃Te₄ ends, before relaxing and in one cell of its face, in Nb, Te at 0.3 Å, Te at 1.5 Å, Nb at 1.9 Å", "the far face of Si, away from the interface, is capped with hydrogen, which the count of atoms includes"], "other_endings": ["in the same DFT with Nb₃Te₄ ending in Te, Te₂ at 0.6 Å, Nb at 1.1 Å, Nb₂ at 2.1 Å, which ranks 0.28 J/m² behind: electron barrier 0.51 eV, hole barrier 0.61 eV, dipole −0.02 eV and work of separation 0.91 J/m², with a bare work function of 4.74 eV for Nb₃Te₄ and Te–Si nearest across (its joined cell's furthest atom, of Si, moved 0.88 Å; less sure, for states deep in a bare slab's gap)"], "bonding": "shortest distance across 2.51 Å (Nb–Si, the film's atom first); contacts within 1.17 times their covalent radii and 0.7 Å of both atoms' shortest: Nb–Si 5.9 per nm² at 2.51–3.00 Å, Te–Si 0.8 per nm² at 2.73 Å", "structure": {"cell_A": [[7.681, 7.681, 0.0], [-7.681, 7.681, 0.0], [0.0, 0.0, 56.0]], "symbols": "Si Si Si Si Si Si Si Si Si Si Si Si Si Si Si Si Si H H Si Si Si Si Si Si Si Si Si Si Si Si Si Si Si Si Si H H Si Si Si Si Si Si Si Si Si Si Si Si Si Si Si Si Si H H Si Si Si Si Si Si Si Si Si Si Si Si Si Si Si Si Si H H Si Si Si Si Si Si Si Si Si Si Si Si Si Si Si Si Si H H Si Si Si Si Si Si Si Si Si Si Si Si Si Si Si Si Si H H Si Si Si Si Si Si Si Si Si Si Si Si Si Si Si Si Si H H Si Si Si Si Si Si Si Si Si Si Si Si Si Si Si Si Si H H Te Te Te Nb Nb Nb Nb Te Te Te Nb Te Te Nb Te Te Te Nb Nb Nb Nb Te Te Te Nb Te Te Nb Te Te Te Nb Nb Nb Nb Te Te Te Nb Te Te Nb Te Te Te Nb Nb Nb Nb Te Te Te Nb Te Te Nb Te Te Te Nb Nb Nb Nb Te Te Te Nb Te Te Nb Te Te Te Nb Nb Nb Nb Te Te Te Nb Te Te Nb", "substrate_atoms": 152, "positions_from_the_learned_potential_A": [[-1.92, 6.06, 8.51], [-3.84, 5.74, 9.8], [3.84, 11.5, 11.16], [-1.92, 3.84, 12.51], [-1.92, 5.76, 13.87], [-3.84, 5.76, 15.23], [3.84, 11.52, 16.58], [-1.92, 3.84, 17.94], [-1.92, 5.76, 19.3], [-3.84, 5.76, 20.66], [-3.84, 3.84, 22.01], [-1.92, 3.84, 23.37], [-1.92, 5.76, 24.73], [-3.84, 5.75, 26.02], [-3.79, 3.91, 27.42], [-1.94, 3.72, 28.89], [-1.23, 5.72, 29.91], [-1.93, 7.53, 8.29], [-1.92, 5.5, 7.14], [-1.92, 9.9, 8.51], [-3.84, 9.58, 9.8], [-3.84, 7.66, 11.16], [-1.92, 7.68, 12.51], [-1.92, 9.6, 13.87], [-3.84, 9.6, 15.23], [-3.84, 7.68, 16.58], [-1.92, 7.68, 17.94], [-1.92, 9.6, 19.3], [-3.84, 9.6, 20.66], [-3.84, 7.68, 22.01], [-1.92, 7.68, 23.37], [-1.92, 9.6, 24.73], [-3.86, 9.58, 26.14], [-3.88, 7.58, 27.45], [-1.89, 7.62, 28.69], [-2.43, 9.59, 29.8], [-1.93, 11.37, 8.29], [-1.92, 9.34, 7.14], [1.92, 2.22, 8.51], [-0.0, 1.9, 9.8], [0.0, 15.34, 11.16], [-5.76, 7.68, 12.51], [-5.76, 9.6, 13.87], [0.0, 1.92, 15.23], [0.0, 0.0, 16.58], [-5.76, 7.68, 17.94], [-5.76, 9.6, 19.3], [0.0, 1.92, 20.66], [-7.68, 7.68, 22.01], [-5.76, 7.68, 23.37], [-5.76, 9.6, 24.73], [0.01, 1.92, 26.06], [-0.01, 0.1, 27.53], [-5.75, 7.66, 28.92], [-4.91, 9.54, 30.16], [1.91, 3.69, 8.29], [-5.76, 9.34, 7.14], [1.92, 6.06, 8.51], [-0.0, 5.74, 9.8], [0.0, 3.82, 11.16], [1.92, 3.84, 12.51], [1.92, 5.76, 13.87], [0.0, 5.76, 15.23], [0.0, 3.84, 16.58], [1.92, 3.84, 17.94], [1.92, 5.76, 19.3], [0.0, 5.76, 20.66], [0.0, 3.84, 22.01], [1.92, 3.84, 23.37], [1.92, 5.76, 24.73], [0.02, 5.72, 26.14], [0.01, 3.74, 27.52], [1.93, 3.76, 28.92], [1.12, 5.72, 29.88], [1.91, 7.53, 8.29], [1.92, 5.5, 7.14], [1.92, 9.9, 8.51], [-0.0, 9.58, 9.8], [0.0, 7.66, 11.16], [1.92, 7.68, 12.51], [1.92, 9.6, 13.87], [0.0, 9.6, 15.23], [0.0, 7.68, 16.58], [1.92, 7.68, 17.94], [1.92, 9.6, 19.3], [0.0, 9.6, 20.66], [0.0, 7.68, 22.01], [1.92, 7.68, 23.37], [1.92, 9.6, 24.73], [0.01, 9.6, 26.02], [0.05, 7.74, 27.41], [1.9, 7.71, 28.91], [2.7, 9.7, 29.97], [1.91, 11.37, 8.29], [1.92, 9.34, 7.14], [-5.76, 6.06, 8.51], [-0.0, 13.42, 9.8], [0.0, 11.5, 11.16], [1.92, 11.52, 12.51], [1.92, 13.44, 13.87], [0.0, 13.44, 15.23], [-0.0, 11.52, 16.58], [1.92, 11.52, 17.94], [-5.76, 5.76, 19.3], [0.0, 13.44, 20.66], [0.0, 11.52, 22.01], [1.92, 11.52, 23.37], [1.92, 13.44, 24.73], [0.01, 13.49, 26.14], [0.03, 11.48, 27.38], [1.95, 11.56, 28.73], [1.16, 13.37, 30.04], [-5.77, 7.53, 8.29], [1.92, 13.18, 7.14], [5.76, 6.06, 8.51], [3.84, 5.74, 9.8], [-3.84, 11.5, 11.16], [-1.92, 11.52, 12.51], [5.76, 5.76, 13.87], [3.84, 5.76, 15.23], [-3.84, 11.52, 16.58], [-1.92, 11.52, 17.94], [-1.92, 13.44, 19.3], [3.84, 5.76, 20.66], [-3.84, 11.52, 22.01], [-1.92, 11.52, 23.37], [5.76, 5.76, 24.73], [3.82, 5.77, 26.06], [3.8, 3.89, 27.44], [-1.9, 11.57, 28.68], [-1.37, 13.48, 29.94], [5.75, 7.53, 8.29], [-1.92, 13.18, 7.14], [-1.92, 2.22, 8.51], [3.84, 9.58, 9.8], [3.84, 7.66, 11.16], [5.76, 7.68, 12.51], [5.76, 9.6, 13.87], [3.84, 9.6, 15.23], [3.84, 7.68, 16.58], [5.76, 7.68, 17.94], [-1.92, 1.92, 19.3], [3.84, 9.6, 20.66], [3.84, 7.68, 22.01], [5.76, 7.68, 23.37], [5.76, 9.6, 24.73], [3.84, 9.59, 26.13], [3.82, 7.62, 27.48], [5.7, 7.8, 28.87], [5.13, 9.61, 30.35], [-1.93, 3.69, 8.29], [5.76, 9.34, 7.14], [0.14, 1.69, 48.86], [-3.91, 8.3, 48.55], [-1.05, 5.45, 48.36], [-3.75, 5.59, 47.63], [0.97, 3.42, 46.89], [-6.24, 8.07, 46.79], [-1.68, 6.07, 45.67], [-4.42, 6.25, 45.07], [-1.37, 3.2, 45.24], [-5.44, 9.83, 44.78], [0.47, 3.92, 43.1], [-1.49, 5.89, 42.75], [0.2, 1.62, 41.55], [-1.75, 3.6, 41.2], [-3.59, 5.46, 39.62], [0.0, 4.39, 39.05], [-4.64, 9.07, 39.03], [0.3, 1.55, 38.56], [-2.73, 7.14, 37.59], [-2.39, 4.21, 37.42], [-5.44, 9.79, 36.45], [-0.49, 2.32, 35.98], [-5.15, 6.96, 36.0], [-1.53, 5.91, 35.39], [-3.45, 7.77, 33.87], [-5.51, 9.77, 33.49], [-3.65, 5.61, 32.15], [-5.61, 7.5, 31.85], [5.26, 6.81, 48.86], [1.21, 13.42, 48.55], [4.07, 10.57, 48.36], [1.37, 10.71, 47.63], [6.09, 8.54, 46.89], [-1.12, 13.19, 46.79], [3.44, 11.19, 45.67], [0.7, 11.37, 45.07], [3.75, 8.32, 45.24], [-0.32, 14.95, 44.78], [5.59, 9.04, 43.1], [3.63, 11.01, 42.75], [5.32, 6.74, 41.55], [3.37, 8.72, 41.2], [1.53, 10.58, 39.62], [5.12, 9.51, 39.05], [0.48, 14.19, 39.03], [5.42, 6.67, 38.56], [2.39, 12.26, 37.59], [2.73, 9.33, 37.42], [-0.3, 14.95, 36.45], [4.65, 7.43, 35.97], [0.02, 12.11, 35.98], [3.61, 11.03, 35.39], [1.82, 12.89, 33.87], [-0.19, 14.9, 33.42], [1.53, 10.53, 32.32], [-0.33, 12.56, 32.06], [2.7, 4.25, 48.86], [-1.35, 10.86, 48.55], [1.51, 8.01, 48.36], [-1.19, 8.15, 47.63], [3.53, 5.98, 46.89], [-3.68, 10.63, 46.79], [0.88, 8.63, 45.67], [-1.86, 8.81, 45.07], [1.19, 5.76, 45.24], [-2.88, 12.39, 44.78], [3.03, 6.48, 43.1], [1.07, 8.45, 42.75], [2.76, 4.18, 41.55], [0.81, 6.16, 41.2], [-1.03, 8.02, 39.62], [2.56, 6.95, 39.05], [-2.08, 11.63, 39.03], [2.86, 4.11, 38.56], [-0.17, 9.7, 37.59], [0.17, 6.77, 37.42], [-2.84, 12.38, 36.44], [2.1, 4.85, 35.97], [-2.58, 9.54, 35.99], [1.04, 8.46, 35.4], [-0.79, 10.32, 33.91], [-2.76, 12.34, 33.41], [-1.13, 8.05, 32.4], [-3.13, 9.93, 32.16]], "relaxed_positions_A": [[-1.92, 6.06, 8.51], [-3.84, 5.74, 9.8], [3.84, 11.5, 11.16], [-1.92, 3.84, 12.51], [-1.92, 5.76, 13.87], [-3.84, 5.76, 15.23], [3.84, 11.52, 16.58], [-1.92, 3.84, 17.94], [-1.92, 5.76, 19.3], [-3.84, 5.76, 20.66], [-3.84, 3.84, 22.01], [-1.92, 3.84, 23.37], [-1.92, 5.76, 24.73], [-3.84, 5.74, 26.01], [-3.78, 3.91, 27.43], [-1.95, 3.69, 28.9], [-1.22, 5.72, 29.87], [-1.93, 7.53, 8.29], [-1.92, 5.5, 7.14], [-1.92, 9.9, 8.51], [-3.84, 9.58, 9.8], [-3.84, 7.66, 11.16], [-1.92, 7.68, 12.51], [-1.92, 9.6, 13.87], [-3.84, 9.6, 15.23], [-3.84, 7.68, 16.58], [-1.92, 7.68, 17.94], [-1.92, 9.6, 19.3], [-3.84, 9.6, 20.66], [-3.84, 7.68, 22.01], [-1.92, 7.68, 23.37], [-1.92, 9.6, 24.73], [-3.85, 9.58, 26.14], [-3.87, 7.57, 27.41], [-1.92, 7.62, 28.69], [-2.5, 9.58, 29.78], [-1.93, 11.37, 8.29], [-1.92, 9.34, 7.14], [1.92, 2.22, 8.51], [-0.0, 1.9, 9.8], [0.0, 15.34, 11.16], [-5.76, 7.68, 12.51], [-5.76, 9.6, 13.87], [0.0, 1.92, 15.23], [0.0, 0.0, 16.58], [-5.76, 7.68, 17.94], [-5.76, 9.6, 19.3], [0.0, 1.92, 20.66], [-7.68, 7.68, 22.01], [-5.76, 7.68, 23.37], [-5.76, 9.6, 24.73], [0.01, 1.93, 26.05], [-0.04, 0.1, 27.5], [-5.76, 7.64, 28.85], [-4.9, 9.48, 30.1], [1.91, 3.69, 8.29], [-5.76, 9.34, 7.14], [1.92, 6.06, 8.51], [-0.0, 5.74, 9.8], [0.0, 3.82, 11.16], [1.92, 3.84, 12.51], [1.92, 5.76, 13.87], [0.0, 5.76, 15.23], [0.0, 3.84, 16.58], [1.92, 3.84, 17.94], [1.92, 5.76, 19.3], [0.0, 5.76, 20.66], [0.0, 3.84, 22.01], [1.92, 3.84, 23.37], [1.92, 5.76, 24.73], [0.02, 5.73, 26.15], [0.01, 3.75, 27.54], [1.94, 3.74, 28.95], [1.11, 5.72, 29.89], [1.91, 7.53, 8.29], [1.92, 5.5, 7.14], [1.92, 9.9, 8.51], [-0.0, 9.58, 9.8], [0.0, 7.66, 11.16], [1.92, 7.68, 12.51], [1.92, 9.6, 13.87], [0.0, 9.6, 15.23], [0.0, 7.68, 16.58], [1.92, 7.68, 17.94], [1.92, 9.6, 19.3], [0.0, 9.6, 20.66], [0.0, 7.68, 22.01], [1.92, 7.68, 23.37], [1.92, 9.6, 24.73], [0.0, 9.61, 26.03], [0.04, 7.74, 27.42], [1.9, 7.71, 28.91], [2.74, 9.69, 29.97], [1.91, 11.37, 8.29], [1.92, 9.34, 7.14], [-5.76, 6.06, 8.51], [-0.0, 13.42, 9.8], [0.0, 11.5, 11.16], [1.92, 11.52, 12.51], [1.92, 13.44, 13.87], [0.0, 13.44, 15.23], [0.0, 11.52, 16.58], [1.92, 11.52, 17.94], [-5.76, 5.76, 19.3], [0.0, 13.44, 20.66], [0.0, 11.52, 22.01], [1.92, 11.52, 23.37], [1.92, 13.44, 24.73], [0.0, 13.49, 26.14], [0.04, 11.48, 27.4], [1.97, 11.57, 28.74], [1.18, 13.38, 30.03], [-5.77, 7.53, 8.29], [1.92, 13.18, 7.14], [5.76, 6.06, 8.51], [3.84, 5.74, 9.8], [-3.84, 11.5, 11.16], [-1.92, 11.52, 12.51], [5.76, 5.76, 13.87], [3.84, 5.76, 15.23], [-3.84, 11.52, 16.58], [-1.92, 11.52, 17.94], [-1.92, 13.44, 19.3], [3.84, 5.76, 20.66], [-3.84, 11.52, 22.01], [-1.92, 11.52, 23.37], [5.76, 5.76, 24.73], [3.82, 5.76, 26.06], [3.8, 3.88, 27.47], [-1.89, 11.59, 28.73], [-1.4, 13.53, 29.97], [5.75, 7.53, 8.29], [-1.92, 13.18, 7.14], [-1.92, 2.22, 8.51], [3.84, 9.58, 9.8], [3.84, 7.66, 11.16], [5.76, 7.68, 12.51], [5.76, 9.6, 13.87], [3.84, 9.6, 15.23], [3.84, 7.68, 16.58], [5.76, 7.68, 17.94], [-1.92, 1.92, 19.3], [3.84, 9.6, 20.66], [3.84, 7.68, 22.01], [5.76, 7.68, 23.37], [5.76, 9.6, 24.73], [3.84, 9.59, 26.14], [3.82, 7.63, 27.49], [5.7, 7.83, 28.86], [5.15, 9.6, 30.39], [-1.93, 3.69, 8.29], [5.76, 9.34, 7.14], [0.16, 1.7, 48.9], [-3.89, 8.3, 48.58], [-1.04, 5.45, 48.4], [-3.73, 5.59, 47.67], [0.99, 3.42, 46.93], [-6.23, 8.07, 46.82], [-1.66, 6.07, 45.71], [-4.4, 6.26, 45.11], [-1.36, 3.21, 45.28], [-5.42, 9.83, 44.82], [0.49, 3.92, 43.13], [-1.47, 5.9, 42.79], [0.22, 1.62, 41.58], [-1.74, 3.6, 41.24], [-3.57, 5.46, 39.66], [0.02, 4.4, 39.08], [-4.63, 9.07, 39.06], [0.32, 1.55, 38.59], [-2.71, 7.15, 37.63], [-2.37, 4.21, 37.45], [-5.44, 9.8, 36.49], [-0.49, 2.34, 36.04], [-5.11, 6.97, 36.01], [-1.53, 5.92, 35.42], [-3.43, 7.75, 33.81], [-5.48, 9.77, 33.52], [-3.65, 5.59, 32.1], [-5.63, 7.48, 31.85], [5.28, 6.82, 48.9], [1.23, 13.43, 48.58], [4.08, 10.57, 48.4], [1.39, 10.71, 47.67], [6.11, 8.54, 46.93], [-1.11, 13.19, 46.82], [3.46, 11.19, 45.71], [0.72, 11.38, 45.11], [3.77, 8.33, 45.28], [-0.3, 14.95, 44.82], [5.61, 9.04, 43.13], [3.65, 11.02, 42.79], [5.34, 6.74, 41.58], [3.38, 8.72, 41.24], [1.55, 10.58, 39.66], [5.14, 9.52, 39.08], [0.49, 14.19, 39.06], [5.44, 6.67, 38.59], [2.41, 12.27, 37.63], [2.75, 9.33, 37.45], [-0.27, 14.96, 36.49], [4.66, 7.45, 36.02], [0.04, 12.1, 36.0], [3.61, 11.04, 35.42], [1.85, 12.83, 33.89], [-0.13, 14.84, 33.49], [1.52, 10.56, 32.25], [-0.3, 12.58, 32.02], [2.72, 4.26, 48.9], [-1.33, 10.87, 48.58], [1.52, 8.01, 48.4], [-1.17, 8.15, 47.67], [3.55, 5.98, 46.93], [-3.67, 10.63, 46.82], [0.9, 8.63, 45.71], [-1.84, 8.82, 45.11], [1.21, 5.77, 45.28], [-2.86, 12.39, 44.82], [3.05, 6.48, 43.13], [1.09, 8.46, 42.79], [2.78, 4.18, 41.58], [0.82, 6.16, 41.24], [-1.01, 8.02, 39.66], [2.58, 6.96, 39.08], [-2.07, 11.63, 39.06], [2.88, 4.11, 38.59], [-0.15, 9.71, 37.63], [0.19, 6.77, 37.45], [-2.82, 12.4, 36.48], [2.12, 4.87, 36.01], [-2.56, 9.53, 35.99], [1.05, 8.47, 35.43], [-0.72, 10.31, 33.9], [-2.71, 12.33, 33.46], [-1.11, 8.06, 32.34], [-3.09, 9.96, 32.19]], "largest_force_eV_per_A": 0.035}, "notes_on_the_results": {"warnings": ["Alone, the slab of Si has states deep in its gap, as a face that isn't fully reconstructed does. Its bare levels, the dipole and the work may therefore be far from a real surface's, and so may the line-up where the crystals hardly bond.", "The Fermi level has reached r²SCAN's own valence band, whose carriers hold it back, so the barriers are less sure. The edges are read just behind the relaxed atoms."]}, "run_times": ["structure search with the learned potential PET-MAD and D3 (236 atoms): 839 s on 16 vCPUs (AMD EPYC).", "r²SCAN+rVV10 potentials and edges of a bulk crystal in our DFT code (2 atoms): 5 s on 16 vCPUs (Intel Xeon).", "HSE06 band edges of a bulk crystal in our DFT code (2 atoms): 6 s on 16 vCPUs (Intel Xeon).", "r²SCAN+rVV10 relaxation of a slab in our DFT code, 5 runs (84 to 236 atoms): 84 to 651 s each on 16 vCPUs (AMD EPYC, Intel Xeon).", "r²SCAN+rVV10 single point of a slab in our DFT code, 2 runs (236 atoms): 345 to 353 s each on 60 vCPUs (AMD EPYC, Intel Xeon).", "r²SCAN+rVV10 single point of a slab in our DFT code, 3 runs (84 to 152 atoms): 129 to 371 s each on 16 vCPUs (AMD EPYC, Intel Xeon)."]}